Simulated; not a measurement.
{"reaction": "SiCl3(CH2CH2CH3) + cyclo[OSiH2OSiH2] → SiCl2(CH2CH2CH3)(OSiH2OSiH2Cl)", "site": "cyclo[OSiH2OSiH2] stands for a siloxane ring of two Si. The surface is silica.", "what": "Exchange, which opens the ring. It breaks Si–Cl and Si–O, and makes Si–O and Si–Cl.", "about": "In area-selective deposition, unwanted growth often starts at a few sites or flaws of the surface that should stay bare. This is one first reaction at such a site, of a precursor, a fragment of one, an inhibitor, a co-reactant or a by-product. The second reactant is a small molecule that stands for one site of a surface, and its other groups only cap the bonds that would go on into the solid. It's free in the gas, so it lacks the solid's stiffness, crowding and neighbouring sites, and a cap that bends round and binds can set a value or a trend. Each molecule is taken as a monomer, though some dimerise, as many of Al's do. The entropies and rates are those of two free molecules, so they don't give a chance of sticking to a surface. The reaction was listed by rule, so the same pair may react faster in another way, and its molecules may never have been made. A complex may be held by a cap, and needn't be the lowest. Formulas show which atoms were joined at the start, and no multiple bonds.", "method": {"program": "PySCF 2.15.1, in Gaussian basis sets with density fitting. Elements beyond Kr have scalar-relativistic core potentials, and lighter ones no relativity.", "search": "The learned potential OrbMol-v2 searched each molecule's shapes, conformers and spins. It sought the path from random guesses with the bonds half made, and by drawing the free molecules together, and followed each saddle down on both sides. Isomers of one complex are taken to interconvert freely.", "structures": "The lowest few forms of each molecule and the lowest path's saddles were relaxed in ωB97X-D3(BJ), in def2-TZVP with def2-SVP on C and H. So were that path's intermediates, and the reactants' complex and the deepest one where the potential binds them by over 34 kJ/mol, in one whole spin. That functional also gave the harmonic vibrations (by finite differences), the dipoles, the Mayer bond orders and the Hirshfeld charges, whose free atoms are spherical, spin-restricted Hartree–Fock ones.", "energies": "Single points on those structures in def2-TZVPD, with no counterpoise correction. ωB97M-V is the main method, and each molecule has the spin that is lowest in it. Open shells are unrestricted, and so is a singlet saddle, pair's complex or molecule with a partly filled d shell, where ωB97X-D3(BJ) finds that lower. Those states were tested for stability only in that functional, from which the others start. The d⁰ molecules of Cr, Ru and Os were tested too, unless a doubt says otherwise, but are taken as open shells only where all four functionals prefer that by 8 kJ/mol or more, since exact exchange favours it. Other singlet molecules are restricted and untested. r²SCAN has no exact exchange, and usually puts barriers too low. Spin–orbit coupling is left out, but for the levels of free O, OH and halogen atoms, which are from separate first-order PBE0 runs in our DFT code.", "thermal_terms": "Ideal gases at 1 bar, of rigid rotors with unscaled harmonic vibrations, each in one conformer. The entropy of modes under about 100 cm⁻¹ is damped by Grimme's formula. All the methods share these terms.", "rates": "Transition-state theory from the free reactants over each saddle, with Eckart's tunnelling. That is in series with their meeting, as hard spheres 5 Å across, and with the products' parting, by detailed balance with such a meeting (or for a single product, with its falling apart at kT/h). They're forward rates, in the limit of high pressure, with any complex in a steady state. An error of 10 kJ/mol changes one eightfold at 300 °C. The shared entropies' error can be tenfold too, and isn't in the spread."}, "known_errors": ["Against measurements on small molecules, ωB97M-V missed three of our five marks. Its reaction enthalpies are off by 7 kJ/mol on average (8%) in 27 cases with no transition metal, which passed, and by 20 (24%) in 14 with one, which missed. Its 16 rates of abstraction are off threefold on average, which passed. Its 12 other rates are off twentyfold, and their changes between like cases by 106%, which missed. The worst are its only two of transition metals: Ti(NMe2)4 with NH3 is ten million times too slow, for no known reason, and Fe(CO)4 with H2, which changes spin, 20,000 times too fast. Its 20 activation energies are off by 7 kJ/mol (42%), which missed. In that order CCSD(T), which lacks that Ti case, is off by 6%, 16%, elevenfold, eightfold and 21%. Four more cases have no calculated rate. Nearly all the rates are of silanes and germanes, and none is of Mo, W, Ru, Rh or Ir, nor of an exchange between centres, a silylation, an addition to an oxo or a transfer of O.", "In 47 random cases with a rate, most of them small, a separate search from other random starts gave one over ten times higher in 1 (2%), by 300,000 times, and over ten times lower in 2.", "DFT refines only the potential's lowest saddle for a stage, unless that fails. ", "No site's model was checked against a measurement on a surface. So a small difference between two sites may be chance."], "molecules": {"SiCl3(CH2CH2CH3)": {"spin": "singlet", "reacting_bonds": ["Si–Cl 2.04 Å, order 1.20"], "charges_e": ["Si +0.36"], "dipole_D": 2.25, "symmetry_number": 1}, "cyclo[OSiH2OSiH2]": {"spin": "singlet", "reacting_bonds": ["Si–O 1.68 Å, order 1.06"], "charges_e": ["Si +0.50"], "dipole_D": 0.0, "symmetry_number": 4}, "SiCl2(CH2CH2CH3)(OSiH2OSiH2Cl)": {"spin": "singlet", "reacting_bonds": ["Si–O 1.62 Å, order 1.20", "Si–Cl 2.05 Å, order 1.12"], "charges_e": ["Si +0.43", "Si +0.42"], "dipole_D": 0.8, "symmetry_number": 1}}, "the_parted_bond_in_the_product": "Si–Cl 3.94 Å, order 0.00", "reaction_enthalpy_at_298_K_kJ_mol": {"ωB97M-V": -157.4, "PW6B95-D3(BJ)": -155.0, "PBE0-D3(BJ)": -156.6, "r²SCAN-D4": -157.7, "range": "2.7 kJ/mol, 2% of their mean size", "signs": "agree"}, "of_which_zero_point_kJ_mol": 4.4, "reaction_entropy_at_298_K_J_mol_K": -147.0, "ωB97M-V_reaction_free_energy_at_1_bar_kJ_mol": {"100 °C": -100.9, "200 °C": -83.9, "300 °C": -66.8, "400 °C": -49.5}, "paths": [{"whole_spin": "singlet", "tries": 208, "path": "The lowest found. A lower one may exist.", "stages": [{"imaginary_mode_cm-1": "75i", "enthalpy_over_the_free_reactants_at_298_K_kJ_mol": {"ωB97M-V": 27.0, "PW6B95-D3(BJ)": 26.7, "PBE0-D3(BJ)": 29.5, "r²SCAN-D4": 32.8, "range": "6.1 kJ/mol, 21% of their mean size", "signs": "agree"}, "of_which_zero_point_kJ_mol": 3.8, "entropy_at_298_K_J_mol_K": -182.1, "parting": ["Si–Cl 2.10 Å, order 1.04", "Si–O 1.70 Å, order 0.88"], "forming": ["Si–O 2.08 Å, order 0.46", "Si–Cl 3.19 Å, order 0.08"], "charge_on_the_first_reactants_atoms_e": -0.08, "structure_Å": "C 0.00 0.00 0.00; H -0.47 -0.98 0.17; H -0.78 0.77 0.15; H 0.77 0.15 0.77; C 0.59 0.09 -1.41; H 1.08 1.07 -1.54; H 1.39 -0.67 -1.52; C -0.46 -0.12 -2.50; H -0.95 -1.10 -2.39; H -1.26 0.64 -2.41; Si 0.16 -0.02 -4.27; Cl 1.43 -1.70 -4.22; Cl -1.61 -0.36 -5.30; Cl 0.77 1.99 -4.26; O 1.12 0.08 -8.49; Si 0.85 1.29 -7.38; H -0.50 1.88 -7.44; H 1.93 2.29 -7.34; O 1.01 0.10 -6.16; Si 1.29 -1.11 -7.33; H 0.24 -2.14 -7.36; H 2.66 -1.65 -7.26"}]}], "rates": {"°C": [100, 200, 300, 400], "log10_rate_constant_cm3_per_molecule_and_s": {"ωB97M-V": [-19.8, -18.9, -18.3, -17.8], "PW6B95-D3(BJ)": [-19.8, -18.9, -18.3, -17.8], "PBE0-D3(BJ)": [-20.1, -19.2, -18.5, -18.0], "r²SCAN-D4": [-20.6, -19.5, -18.8, -18.3], "range": [0.8, 0.6, 0.5, 0.5]}, "ωB97M-V_log10_chance_per_collision": [-10.3, -9.4, -8.8, -8.4], "ωB97M-V_limited_at_300_°C_by": "a saddle", "ωB97M-V_tunnelling_factor_at_the_highest_saddle": [1.0, 1.0, 1.0, 1.0]}, "run_times": ["search over shapes, conformers and spins, with the learned potential OrbMol-v2, 3 runs (8 to 22 atoms): 16 to 127 s each on 4 vCPUs (AMD EPYC, Intel Xeon).", "ωB97X-D3(BJ) relaxations and vibrations, and single points in four functionals, in PySCF, 2 runs (8 to 14 atoms): 87 to 528 s each on 8 vCPUs (AMD EPYC).", "ωB97X-D3(BJ) relaxations and vibrations, and single points in four functionals, in PySCF (22 atoms): 3,273 s on 16 vCPUs (AMD EPYC).", "search for a reaction's path, with the learned potential OrbMol-v2, 2 runs (22 atoms): 858 to 862 s each on 16 vCPUs (AMD EPYC, Intel Xeon).", "ωB97X-D3(BJ) saddle search and vibrations, and single points in four functionals, in PySCF (22 atoms): 3,347 s on 16 vCPUs (AMD EPYC)."]}